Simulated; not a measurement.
{"material": "I4₁/a SrMoO₄(001) on Fd-3m Si(100)", "family": "junctions of semiconductors and insulators", "design": {"substrate": "Si", "film": "SrMoO4", "fit": 1}, "method": "One abrupt interface between two stoichiometric slabs in vacuum, at 0 K, with the film strained to the substrate. Indices are on the axes of each space group's standard setting. Each crystal was relaxed beforehand in r²SCAN+rVV10 in VASP. The learned potential PET-MAD ranked its faces and endings, and with D3 chose the arrangement, and but for magnetic metals and some other magnets set the film's thinning and inner displacements and each slab's far face, which DFT holds as they are. r²SCAN+rVV10 in our DFT code (PAW, 480 eV, dipole correction) relaxed up to 6 Å on each side of the interface, and the same atoms of each slab alone, for up to three pairs of endings. The values are those of the pair with the highest work of separation less the cost of its two cuts, which is the potential's less what the bare slabs gain in DFT. Band edges are those of the unstrained bulk crystals in HSE06, plus any spin–orbit shift from r²SCAN in VASP, lined up by the atoms' potentials in each slab's middle, and followed to the interface along any field there.", "check_against_measurements": {"summary": "The valence offsets were compared with published measurements on 103 pairs, whatever face was measured, and the conduction offsets on 40, many of them derived from measured gaps. They were 0.91 and 0.93 eV off (root mean square). Half of the valence offsets were within 0.38 eV, but 19 missed by over 1 eV, and the worst by 3.9 eV. Sorted afterwards, those with a face that is said to be made neutral by a partly filled plane, or with a warning of a field, did no better than predicting no change, and those with a gap of over 6 eV were about 1.2 eV off. The work and the dipole are unchecked. About a fifth of the library was added after this comparison: most of its magnets, ordered alloys and semimetals, every crystal of over 24 atoms, and those with Pr, Nd or a noble gas.", "properties": {"valence offset": {"bar": "missed, with a mean error in a change of 0.92 eV, against a bar of 0.35 and 1.76 for predicting no change", "least_change_taken_as_resolved": "0.95 eV"}, "conduction offset": {"bar": "missed, with a mean error in a change of 0.70 eV, against a bar of 0.35 and 1.42 for predicting no change", "least_change_taken_as_resolved": "0.95 eV"}}}, "known_limit": "Our DFT code often warns that a k-mesh, which is shifted off Γ, lacks the crystal's symmetry. For 107 bulk crystals with that warning, the HSE06 gaps were within 0.1 eV of VASP's. Its effect on the slabs is untested.", "warnings": ["Nothing tests how far the two crystals would react in time, or whether this interface could be grown. Other faces, endings or oxygen contents can give very different values."], "substrate": {"formula": "Si", "space_group": "Fd-3m", "lattice_lengths_A": [5.431, 5.431, 5.431], "face": "(100)", "cells_in_the_ending": 1, "outer_planes_before_relaxing": "Si, Si at 1.4 Å, Si at 2.7 Å", "hse06_gap_eV": 1.12, "r2scan_rvv10_gap_without_spin_orbit_coupling_eV": 0.72, "spin_orbit_coupling_included": false, "bare_ionisation_energy_eV": 5.26, "bare_electron_affinity_eV": 4.14}, "film": {"formula": "SrMoO4", "space_group": "I4_1/a", "lattice_lengths_A": [5.392, 5.392, 11.893], "face": "(001)", "cells_in_the_ending": 1, "outer_planes_before_relaxing": "O₂, SrMo at 1.0 Å, O₂ at 2.0 Å, O₂ at 3.0 Å", "on_the_relaxed_bare_face": "each element's outermost atom lies at a depth of 0.0 Å for O, 1.0 Å for Sr and 1.0 Å for Mo", "note": "The lattice lengths are the unstrained crystal's, and the bare levels the strained film's.", "hse06_gap_eV": 5.18, "r2scan_rvv10_gap_without_spin_orbit_coupling_eV": 4.1, "spin_orbit_coupling_included": true, "bare_ionisation_energy_eV": 8.22, "bare_electron_affinity_eV": 3.03}, "fit": "1 cell of SrMoO₄(001) on 2 of Si(100), with [010] along [001], in 29.5 Å² and 80 atoms; the film is strained by +0.7% and +0.7% in the plane and −0.7% along its normal", "values": {"valence_offset_eV": -3.63, "conduction_offset_eV": 0.44, "work_of_separation_J_per_m2": 1.15, "shortest_distance_across_A": 1.65, "interface_dipole_eV": -0.67, "alignment": "straddling (type I), with the lower conduction edge in Si and the higher valence edge in Si"}, "standard_errors": {}, "definitions": {"valence_offset_eV": "The film's valence edge less the substrate's.", "conduction_offset_eV": "The film's conduction edge less the substrate's.", "work_of_separation_J_per_m2": "The energy to part the interface into two relaxed slabs, with the film still strained.", "shortest_distance_across_A": "The shortest distance between an atom of the substrate and one of the film.", "interface_dipole_eV": "How far joining raises the film's levels against the substrate's, from where a common vacuum level puts them."}, "search": ["the learned potential PET-MAD, with D3's dispersion, relaxed 32 placings, and has a work of separation of 1.37 J/m² for this one", "Si ends, before relaxing and in one cell of its face, in Si, Si at 1.4 Å, Si at 2.7 Å", "SrMoO₄ ends, before relaxing and in one cell of its face, in O₂, SrMo at 1.0 Å, O₂ at 2.0 Å, O₂ at 3.0 Å", "the far face of Si, away from the interface, is capped with hydrogen, which the count of atoms includes"], "other_endings": [], "bonding": "shortest distance across 1.65 Å (O–Si, the film's atom first); contacts within 1.17 times their covalent radii and 0.7 Å of both atoms' shortest: O–Si 6.8 per nm² at 1.65–1.66 Å", "structure": {"cell_A": [[3.84, 3.84, 0.0], [-3.84, 3.84, 0.0], [0.0, 0.0, 57.6]], "symbols": "Si Si Si Si Si Si Si Si Si Si Si Si Si Si Si Si Si H H Si Si Si Si Si Si Si Si Si Si Si Si Si Si Si Si Si H H O O Sr Mo O O O O Sr Mo O O O O Sr Mo O O O O Sr Mo O O O O Sr Mo O O O O Sr Mo O O O O Sr Mo O O", "substrate_atoms": 38, "positions_from_the_learned_potential_A": [[1.92, 2.22, 8.23], [-0.0, 1.9, 9.52], [0.0, 7.66, 10.87], [-1.92, 3.84, 12.23], [-1.92, 5.76, 13.58], [0.0, 1.92, 14.94], [0.0, 0.0, 16.3], [-1.92, 3.84, 17.66], [-1.92, 5.76, 19.01], [0.0, 1.92, 20.37], [-3.84, 3.84, 21.73], [-1.92, 3.84, 23.09], [-1.92, 5.76, 24.45], [-0.0, 1.92, 25.76], [-0.06, 0.07, 27.16], [-1.93, 3.83, 28.38], [-1.28, 5.61, 29.75], [1.91, 3.69, 8.0], [-1.92, 5.5, 6.85], [-1.92, 2.22, 8.23], [-0.0, 5.74, 9.52], [0.0, 3.82, 10.87], [1.92, 3.84, 12.23], [1.92, 5.76, 13.58], [0.0, 5.76, 14.94], [0.0, 3.84, 16.3], [1.92, 3.84, 17.66], [-1.92, 1.92, 19.01], [0.0, 5.76, 20.37], [0.0, 3.84, 21.73], [1.92, 3.84, 23.09], [1.92, 5.76, 24.45], [-0.0, 5.76, 25.84], [0.05, 3.77, 27.16], [1.92, 3.83, 28.65], [1.26, 5.88, 29.74], [-1.93, 3.69, 8.0], [1.92, 5.5, 6.85], [0.48, 3.6, 50.75], [3.34, 4.08, 50.75], [-1.93, 3.84, 49.78], [1.91, 3.84, 49.77], [2.22, 2.32, 48.85], [1.6, 5.36, 48.85], [-0.35, 3.38, 47.84], [0.32, 0.46, 47.84], [-0.01, 5.76, 46.88], [-0.01, 1.92, 46.88], [1.43, 2.27, 45.9], [-1.45, 1.58, 45.9], [-3.38, 3.51, 44.9], [-0.48, 4.18, 44.9], [1.91, 3.84, 43.92], [-1.93, 3.84, 43.92], [-1.59, 2.4, 42.94], [-2.27, 5.29, 42.94], [-0.35, 7.21, 41.95], [0.33, 4.32, 41.94], [-0.01, 1.92, 40.97], [-0.01, 5.76, 40.97], [1.44, 6.1, 39.99], [-1.46, 5.43, 39.99], [0.46, 3.51, 39.0], [3.36, 4.18, 39.0], [-1.93, 3.84, 38.02], [1.91, 3.84, 38.02], [2.25, 2.4, 37.04], [1.57, 5.29, 37.04], [-0.24, 3.35, 36.0], [0.22, 0.5, 36.0], [-0.01, 5.76, 35.13], [-0.01, 1.92, 34.99], [1.51, 1.98, 34.0], [-1.52, 1.88, 33.98], [0.23, 7.41, 33.18], [-0.24, 4.14, 33.16], [1.92, 3.84, 32.23], [-1.93, 3.83, 32.61], [-1.92, 2.33, 31.26], [-1.95, 5.33, 31.26]], "relaxed_positions_A": [[1.92, 2.22, 8.23], [-0.0, 1.9, 9.52], [0.0, 7.66, 10.87], [-1.92, 3.84, 12.23], [-1.92, 5.76, 13.58], [0.0, 1.92, 14.94], [0.0, 0.0, 16.3], [-1.92, 3.84, 17.66], [-1.92, 5.76, 19.01], [0.0, 1.92, 20.37], [-3.84, 3.84, 21.73], [-1.92, 3.84, 23.09], [-1.92, 5.76, 24.45], [-0.0, 1.9, 25.76], [-0.07, 0.04, 27.16], [-1.94, 3.8, 28.42], [-1.31, 5.59, 29.8], [1.91, 3.69, 8.0], [-1.92, 5.5, 6.85], [-1.92, 2.22, 8.23], [-0.0, 5.74, 9.52], [0.0, 3.82, 10.87], [1.92, 3.84, 12.23], [1.92, 5.76, 13.58], [0.0, 5.76, 14.94], [0.0, 3.84, 16.3], [1.92, 3.84, 17.66], [-1.92, 1.92, 19.01], [0.0, 5.76, 20.37], [0.0, 3.84, 21.73], [1.92, 3.84, 23.09], [1.92, 5.76, 24.45], [-0.0, 5.75, 25.85], [0.03, 3.76, 27.16], [1.9, 3.79, 28.64], [1.21, 5.82, 29.74], [-1.93, 3.69, 8.0], [1.92, 5.5, 6.85], [0.52, 3.68, 50.8], [3.38, 4.16, 50.8], [-1.89, 3.92, 49.83], [1.95, 3.92, 49.82], [2.27, 2.4, 48.9], [1.64, 5.44, 48.9], [-0.3, 3.46, 47.89], [0.37, 0.54, 47.89], [0.03, 5.84, 46.93], [0.03, 2.0, 46.93], [1.47, 2.35, 45.95], [-1.4, 1.66, 45.95], [-3.34, 3.59, 44.95], [-0.44, 4.26, 44.95], [1.95, 3.92, 43.97], [-1.89, 3.92, 43.97], [-1.55, 2.48, 42.99], [-2.22, 5.37, 42.99], [-0.3, 7.29, 42.0], [0.37, 4.4, 42.0], [0.03, 2.0, 41.02], [0.03, 5.84, 41.02], [1.48, 6.18, 40.04], [-1.41, 5.51, 40.04], [0.51, 3.59, 39.05], [3.4, 4.26, 39.05], [-1.89, 3.92, 38.07], [1.95, 3.92, 38.07], [2.29, 2.48, 37.09], [1.62, 5.37, 37.09], [-0.29, 3.46, 36.1], [0.28, 0.58, 36.1], [0.1, 5.87, 35.13], [0.08, 2.03, 35.1], [1.6, 2.4, 34.27], [-1.38, 2.03, 33.99], [0.43, 7.66, 33.3], [-0.16, 4.34, 33.08], [2.08, 3.84, 32.31], [-1.76, 3.71, 32.58], [-1.96, 2.19, 31.25], [-1.96, 5.4, 31.31]], "largest_force_eV_per_A": 0.078}, "run_times": ["structure search with the learned potential PET-MAD and D3 (80 atoms): 141 s on 16 vCPUs (AMD EPYC).", "r²SCAN+rVV10 potentials and edges of a bulk crystal in our DFT code, 2 runs (2 to 12 atoms): 5 to 10 s each on 16 vCPUs (Intel Xeon).", "HSE06 band edges of a bulk crystal in our DFT code, 2 runs (2 to 12 atoms): 6 to 11 s each on 16 vCPUs (AMD EPYC, Intel Xeon).", "r²SCAN+rVV10 relaxation of a slab in our DFT code, 3 runs (38 to 80 atoms): 31 to 296 s each on 16 vCPUs (AMD EPYC, Intel Xeon).", "r²SCAN+rVV10 single point of a slab in our DFT code, 3 runs (38 to 80 atoms): 11 to 62 s each on 16 vCPUs (AMD EPYC)."]}